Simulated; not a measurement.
{"reaction": "MoI4 + Al(CH3)3 → Mo(CH3)I3 + Al(CH3)2I", "what": "Exchange of ligands in the gas: I on Mo changes places with CH3 on the Al of Al(CH3)3.", "about": "One reaction of two uncharged molecules in the gas. The first is a precursor for atomic layer or chemical vapour deposition, a fragment of one or the product of its earlier exchanges, and the other a co-reactant, etchant, by-product or radical that it may meet. Such reactions run where doses overlap, and are only analogues of those on a surface. The reaction was listed by rule, so the same pair may react faster in another way, and its molecules may never have been made. Each is taken as a monomer, though some, such as BH3 and many of Al's, dimerise. Formulas show which atoms are joined, and no multiple bonds.", "method": {"program": "PySCF 2.15.1, in Gaussian basis sets with density fitting. Elements beyond Kr have scalar-relativistic core potentials, and lighter ones no relativity.", "search": "The learned potential OrbMol-v2 searched each molecule's shapes, conformers and spins. It sought the path from random guesses with the bonds half made, and by drawing the free molecules together, and followed each saddle down on both sides. Isomers of one complex are taken to interconvert freely.", "structures": "The lowest few forms of each molecule and the lowest path's saddles were relaxed in ωB97X-D3(BJ), in def2-TZVP with def2-SVP on C and H. So were that path's intermediates, and the reactants' complex and the deepest one where the potential binds them by over 34 kJ/mol, in one whole spin. That functional also gave the harmonic vibrations (by finite differences), the dipoles, the Mayer bond orders and the Hirshfeld charges, whose free atoms are spherical, spin-restricted Hartree–Fock ones.", "energies": "Single points on those structures in def2-TZVPD, with no counterpoise correction. ωB97M-V is the main method, and each molecule has the spin that is lowest in it. Open shells are unrestricted, and so is a singlet saddle, pair's complex or molecule with a partly filled d shell, where ωB97X-D3(BJ) finds that lower. Those states were tested for stability only in that functional, from which the others start. The d⁰ molecules of Cr, Ru and Os were tested too, unless a doubt says otherwise, but are taken as open shells only where all four functionals prefer that by 8 kJ/mol or more, since exact exchange favours it. Other singlet molecules are restricted and untested. r²SCAN has no exact exchange, and usually puts barriers too low. Spin–orbit coupling is left out, but for the levels of free O, OH and halogen atoms, which are from separate first-order PBE0 runs in our DFT code.", "CCSD(T)": "On restricted Hartree–Fock orbitals with a frozen core, in def2-TZVPP, plus MP2's change on going to def2-QZVPP. It isn't extrapolated to a complete basis. Transition metals' outer s and p shells, and the d shells of Ga to Br and In to I, are correlated in these valence bases with no counterpoise correction, which overbinds their saddles and complexes (by up to 26 kJ/mol, or 39%, in a few tests in MP2).", "thermal_terms": "Ideal gases at 1 bar, of rigid rotors with unscaled harmonic vibrations, each in one conformer. The entropy of modes under about 100 cm⁻¹ is damped by Grimme's formula. All the methods share these terms."}, "known_errors": ["Against measurements on small molecules, ωB97M-V missed three of our five marks. Its reaction enthalpies are off by 7 kJ/mol on average (8%) in 27 cases with no transition metal, which passed, and by 20 (24%) in 14 with one, which missed. Its 16 rates of abstraction are off threefold on average, which passed. Its 12 other rates are off twentyfold, and their changes between like cases by 106%, which missed. The worst are its only two of transition metals: Ti(NMe2)4 with NH3 is ten million times too slow, for no known reason, and Fe(CO)4 with H2, which changes spin, 20,000 times too fast. Its 20 activation energies are off by 7 kJ/mol (42%), which missed. In that order CCSD(T), which lacks that Ti case, is off by 6%, 16%, elevenfold, eightfold and 21%. Four more cases have no calculated rate. Nearly all the rates are of silanes and germanes, and none is of Mo, W, Ru, Rh or Ir, nor of an exchange between centres, a silylation, an addition to an oxo or a transfer of O.", "In 47 random cases with a rate, most of them small, a separate search from other random starts gave one over ten times higher in 1 (2%), by 300,000 times, and over ten times lower in 2.", "DFT refines only the potential's lowest saddle for a stage, unless that fails. "], "molecules": {"MoI4": {"spin": "triplet", "other_spins_over_it_kJ_mol": {"singlet, as one determinant that mixes spins (⟨S²⟩ is 1.01 in ωB97M-V), so the pure spin's gap can be twice this": {"ωB97M-V": 33.4, "PW6B95-D3(BJ)": 30.6, "PBE0-D3(BJ)": 33.5, "r²SCAN-D4": 39.8}}, "reacting_bonds": ["Mo–I 2.53 Å, order 1.28"], "charges_e": ["Mo +0.34"], "dipole_D": 0.0, "symmetry_number": 12}, "Al(CH3)3": {"spin": "singlet", "reacting_bonds": ["Al–C 1.96 Å, order 1.05"], "dipole_D": 0.01, "symmetry_number": 6}, "Mo(CH3)I3": {"spin": "triplet", "other_spins_over_it_kJ_mol": {"singlet, as one determinant that mixes spins (⟨S²⟩ is 1.00 in ωB97M-V), so the pure spin's gap can be twice this": {"ωB97M-V": 36.2, "PW6B95-D3(BJ)": 33.5, "PBE0-D3(BJ)": 36.7, "r²SCAN-D4": 43.6}}, "reacting_bonds": ["Mo–C 2.05 Å, order 1.16"], "charges_e": ["Mo +0.43"], "dipole_D": 1.53, "symmetry_number": 3}, "Al(CH3)2I": {"spin": "singlet", "reacting_bonds": ["Al–I 2.47 Å, order 1.13"], "charges_e": ["Al +0.53"], "dipole_D": 2.25, "symmetry_number": 2}}, "reaction_enthalpy_at_298_K_kJ_mol": {"ωB97M-V": -36.1, "PW6B95-D3(BJ)": -20.9, "PBE0-D3(BJ)": -28.2, "r²SCAN-D4": -27.3, "CCSD(T)": -24.1, "range": "15.2 kJ/mol, 56% of their mean size", "signs": "agree"}, "of_which_zero_point_kJ_mol": 1.4, "reaction_entropy_at_298_K_J_mol_K": 23.0, "ωB97M-V_reaction_free_energy_at_1_bar_kJ_mol": {"100 °C": -45.3, "200 °C": -48.7, "300 °C": -52.2, "400 °C": -55.8}, "paths": [{"whole_spin": "triplet", "tries": 240, "path": "The lowest found, which DFT didn't confirm whole, so it has no rate. A lower one may exist.", "stages": [{"no_saddle_in_DFT": "The potential has one between the reactants' complex and the products' complex. DFT converged no saddle from it.", "electronic_energy_of_the_potentials_saddle_over_the_free_reactants_kJ_mol": {"ωB97M-V": -30.3, "PW6B95-D3(BJ)": -37.9, "PBE0-D3(BJ)": -33.7, "r²SCAN-D4": -25.5, "range": "12.4 kJ/mol, 39% of their mean size", "signs": "agree"}}], "lowest_complexes_found": [{"what": "the products' complex", "enthalpy_over_the_free_reactants_at_298_K_kJ_mol": {"ωB97M-V": -109.0, "PW6B95-D3(BJ)": -100.8, "PBE0-D3(BJ)": -105.8, "r²SCAN-D4": -81.4, "range": "27.6 kJ/mol, 28% of their mean size", "signs": "agree"}, "entropy_at_298_K_J_mol_K": -161.5, "parting": ["Mo–I 2.80 Å, order 0.68", "Al–C 4.34 Å, order 0.00"], "forming": ["Mo–C 2.06 Å, order 1.20", "Al–I 2.60 Å, order 0.65"], "other_bonds_between_the_two": ["I–Al 2.67 Å, order 0.53"], "charge_on_the_first_reactants_atoms_e": 0.06, "spin_on_them": 1.97}, {"what": "the reactants' complex", "enthalpy_over_the_free_reactants_at_298_K_kJ_mol": {"ωB97M-V": -22.0, "PW6B95-D3(BJ)": -28.8, "PBE0-D3(BJ)": -27.5, "r²SCAN-D4": -18.3, "range": "10.5 kJ/mol, 43% of their mean size", "signs": "agree"}, "entropy_at_298_K_J_mol_K": -148.1, "parting": ["Mo–I 2.56 Å, order 1.12", "Al–C 1.97 Å, order 1.04"], "forming": ["Mo–C 3.76 Å, order 0.03", "Al–I 2.92 Å, order 0.24"], "charge_on_the_first_reactants_atoms_e": 0.26, "spin_on_them": 1.99}]}], "run_times": ["search over shapes, conformers and spins, with the learned potential OrbMol-v2, 4 runs (5 to 13 atoms): 13 to 26 s each on 4 vCPUs (AMD EPYC, Intel Xeon).", "ωB97X-D3(BJ) relaxations and vibrations, and single points in four functionals, in PySCF, 2 runs (5 to 8 atoms): 5,493 to 7,653 s each on 16 vCPUs (AMD EPYC, Intel Xeon).", "ωB97X-D3(BJ) relaxations and vibrations, and single points in four functionals, in PySCF, 2 runs (10 to 13 atoms): 277 to 320 s each on 4 vCPUs (AMD EPYC).", "search for a reaction's path, with the learned potential OrbMol-v2, 2 runs (18 atoms): 347 to 560 s each on 16 vCPUs (Intel Xeon).", "ωB97X-D3(BJ) saddle search and vibrations, and single points in four functionals, in PySCF (18 atoms): 10,997 s on 16 vCPUs (AMD EPYC).", "ωB97X-D3(BJ) relaxation of a complex, its vibrations, and single points in four functionals, in PySCF, 2 runs (18 atoms): 5,771 to 9,555 s each on 16 vCPUs (AMD EPYC, Intel Xeon).", "CCSD(T) in a triple-zeta basis, and MP2 in that and a quadruple-zeta one, in PySCF, 2 runs (5 to 8 atoms): 5,067 to 7,344 s each on 32 vCPUs (AMD EPYC).", "CCSD(T) in a triple-zeta basis, and MP2 in that and a quadruple-zeta one, in PySCF, 2 runs (10 to 13 atoms): 258 to 398 s each on 8 vCPUs (AMD EPYC)."]}